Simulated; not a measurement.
{"material": "P6₃/mmc C(0001) on Pm-3m LaAlO₃(110)", "family": "metals on semiconductors and insulators", "design": {"substrate": "LaAlO3 Pm-3m", "film": "C P6_3/mmc", "fit": 1}, "method": "One abrupt interface between two stoichiometric slabs in vacuum, at 0 K, with the film strained to the substrate. Indices are on the axes of each space group's standard setting. Each crystal was relaxed beforehand in r²SCAN+rVV10 in VASP. The learned potential PET-MAD ranked its faces and endings, and with D3 chose the arrangement, and but for magnetic metals and some other magnets set the film's thinning and inner displacements and each slab's far face, which DFT holds as they are. r²SCAN+rVV10 in our DFT code (PAW, 480 eV, dipole correction) relaxed up to 6 Å on each side of the interface, and the same atoms of each slab alone, for up to three pairs of endings. The values are those of the pair with the highest work of separation less the cost of its two cuts, which is the potential's less what the bare slabs gain in DFT. Band edges are those of the unstrained bulk crystals in HSE06, plus any spin–orbit shift from r²SCAN in VASP, lined up by the atoms' potentials in each slab's middle, and followed to the interface along any field there.", "check_against_measurements": {"summary": "The barriers were compared with published measurements on 249 pairs, whatever face was measured and with a pair's two barriers related by its measured gap, and were 0.45 eV off for electrons and 0.53 for holes (root mean square), with the largest misses on wide gaps. Their differences between two substrates under one metal beat predicting none, though for electrons only narrowly without the gaps of over 5 eV, but those between two metals on one substrate didn't: they were 0.44 eV off against 0.38, though 70% of those measured at 0.2 eV or more had the right sign. The works were compared with those of 62 pairs, mostly from liquid drops on ceramics or glass and then raised by 28% (the median by which the solid metals' calculated surface energies exceed their liquids' measured surface tensions), and were 0.76 J/m² too high on average, most of all on nitrides, SiC and diamond, and their differences were worse than predicting none (1.04 against 0.54 J/m²). The dipole is unchecked. Where two metals' barriers were calculated to differ by 0.65 eV or more, the measured difference was typically a third of that, so a ranking of metals is the calculation's, and may not hold in real contacts. The 25 electron barriers that were calculated at 0.6 eV or less, with 1.5 eV or more for holes, were 0.5 eV too low on average. About a fifth of the library was added after this comparison: most of its magnets, ordered alloys and semimetals, every crystal of over 24 atoms, and those with Pr, Nd or a noble gas. Eleven electron barriers with those metals, seven of them Cr's, were then 0.77 eV off, or 0.43 without Cr on BN, which was 2.2 eV too low. Three more were stopped unfinished.", "properties": {"electron barrier": {"bar": "missed, with an error in a change of substrate of 0.63 eV, against a bar of 0.40 and 1.31 for predicting no change", "least_change_taken_as_resolved": "0.65 eV"}, "hole barrier": {"bar": "missed, with an error in a change of substrate of 0.80 eV, against a bar of 0.40 and 1.71 for predicting no change", "least_change_taken_as_resolved": "0.8 eV"}}, "failed": {"a barrier's change between two metals on one substrate": "an error of 0.44 eV, against a bar of 0.40 and 0.38 for predicting no change", "work of separation": "an error in a change of 1.04 J/m², against a bar of 0.45 and 0.54 for predicting no change"}}, "known_limit": "Against measurements of liquid metals on crystals with a gap, this method's works of separation did worse than predicting no change. They are those of ideal, clean faces, and can be many times the measured ones, above all on diamond, SiC and nitrides.", "warnings": ["Nothing tests how far the two crystals would react in time, or whether this interface could be grown. Other faces, endings or oxygen contents can give very different values."], "caution": "Some of these results are doubtful; see the notes after them.", "substrate": {"formula": "LaAlO3", "space_group": "Pm-3m", "lattice_lengths_A": [3.775, 3.775, 3.775], "face": "(110)", "cells_in_the_ending": 1, "outer_planes_before_relaxing": "O, LaAlO at 1.3 Å, O₂ at 2.7 Å (the cut goes through a plane of O₂, and leaves it partly filled, with O)", "on_the_relaxed_bare_face": "each element's outermost atom lies at a depth of 0.0 Å for O, 0.9 Å for La and 1.1 Å for Al", "hse06_gap_eV": 4.87, "r2scan_rvv10_gap_without_spin_orbit_coupling_eV": 4.0, "spin_orbit_coupling_included": true, "bare_ionisation_energy_eV": 7.39, "bare_electron_affinity_eV": 2.52}, "film": {"formula": "C", "space_group": "P6_3/mmc", "lattice_lengths_A": [2.456, 2.456, 6.64], "face": "(0001)", "cells_in_the_ending": 1, "outer_planes_before_relaxing": "C₂, C₂ at 3.3 Å", "note": "The lattice lengths are the unstrained crystal's, and the bare levels the strained film's.", "bare_work_function_eV": 4.41}, "fit": "15 cells of C(0001) on 4 of LaAlO₃(110), with [11-20] along [001], in 80.6 Å² and 260 atoms; the film is strained by +2.5% and +0.4% in the plane and +0.3% along its normal", "values": {"electron_barrier_eV": 2.13, "hole_barrier_eV": 2.74, "work_of_separation_J_per_m2": 0.35, "shortest_distance_across_A": 2.89, "interface_dipole_eV": -0.24}, "standard_errors": {"electron_barrier_eV": 0.16, "hole_barrier_eV": 0.16, "interface_dipole_eV": 0.16}, "definitions": {"electron_barrier_eV": "The substrate's conduction edge less the Fermi level.", "hole_barrier_eV": "The Fermi level less the substrate's valence edge.", "work_of_separation_J_per_m2": "The energy to part the interface into two relaxed slabs, with the film still strained.", "shortest_distance_across_A": "The shortest distance between an atom of the substrate and one of the film.", "interface_dipole_eV": "How far joining raises the film's levels against the substrate's, from where a common vacuum level puts them.", "standard_errors": "Rough allowances for tied endings, a field in a slab, charge in r²SCAN's bands or a semimetal's gap on the k-mesh. They aren't statistical, and leave out the method's own error."}, "search": ["the learned potential PET-MAD, with D3's dispersion, relaxed 32 placings, and has a work of separation of 0.29 J/m² for this one", "LaAlO₃ ends, before relaxing and in one cell of its face, in O, LaAlO at 1.3 Å, O₂ at 2.7 Å (the cut goes through a plane of O₂, and leaves it partly filled, with O)", "C ends, before relaxing and in one cell of its face, in C₂, C₂ at 3.3 Å"], "other_endings": [], "bonding": "shortest distance across 2.89 Å (C–O, the film's atom first); contacts within 1.17 times their covalent radii and 0.7 Å of both atoms' shortest: none", "structure": {"cell_A": [[-7.55, 0.0, 0.0], [-3.775, -10.677, 0.0], [0.0, 0.0, 44.8]], "symbols": "O La Al O O O La Al O O O La Al O O O La Al O O O La Al O O O La Al O O O La Al O O O La Al O O O La Al O O O La Al O O O La Al O O O La Al O O O La Al O O O La Al O O O La Al O O O La Al O O O La Al O O O La Al O O O La Al O O O La Al O O O La Al O O O La Al O O O La Al O O O La Al O O O La Al O O O La Al O O O La Al O O O La Al O O C C C C C C C C C C C C C C C C C C C C C C C C C C C C C C C C C C C C C C C C C C C C C C C C C C C C C C C C C C C C C C C C C C C C C C C C C C C C C C C C C C C C C C C C C C C C C C C C C C C C C C C C C C C C C C C C C C C C C C C C", "substrate_atoms": 140, "positions_from_the_learned_potential_A": [[-5.66, -1.01, 6.71], [-7.55, -0.06, 7.67], [-5.66, -2.51, 7.78], [-7.55, -2.81, 7.61], [-5.66, -4.06, 8.92], [-5.66, -1.44, 9.23], [-7.55, -2.69, 10.42], [-9.44, -10.67, 10.39], [-3.77, -10.66, 10.39], [-5.66, -1.27, 11.8], [-5.66, -3.96, 11.68], [-7.55, -5.34, 13.07], [-5.66, -2.67, 13.07], [-7.55, -2.67, 13.07], [-5.66, -4.0, 14.4], [-5.66, -1.33, 14.4], [-7.55, -2.67, 15.74], [-5.66, -5.34, 15.74], [-7.55, -5.34, 15.74], [-5.66, -1.33, 17.07], [-5.66, -4.0, 17.07], [-7.55, -5.34, 18.41], [-5.66, -2.67, 18.41], [-7.55, -2.67, 18.41], [-5.66, -3.95, 19.8], [-5.66, -1.27, 19.67], [-7.55, -2.69, 21.05], [-5.66, -5.34, 21.09], [-7.55, -5.32, 21.08], [-5.66, -1.46, 22.22], [-5.66, -4.08, 22.57], [-7.55, -5.39, 23.84], [-5.66, -2.53, 23.67], [-7.55, -2.8, 23.84], [-5.66, -1.04, 24.74], [-1.89, -1.01, 6.71], [-3.77, -0.06, 7.67], [-1.89, -2.51, 7.78], [-3.77, -2.81, 7.61], [-1.89, -4.06, 8.92], [-1.89, -1.44, 9.23], [-3.78, -2.69, 10.42], [-5.66, -10.67, 10.39], [-7.55, -10.66, 10.39], [-1.89, -1.27, 11.8], [-1.89, -3.96, 11.68], [-3.77, -5.34, 13.07], [-1.89, -2.67, 13.07], [-3.77, -2.67, 13.07], [-1.89, -4.0, 14.4], [-1.89, -1.33, 14.4], [-3.77, -2.67, 15.74], [-1.89, -5.34, 15.74], [-3.77, -5.34, 15.74], [-1.89, -1.33, 17.07], [-1.89, -4.0, 17.07], [-3.77, -5.34, 18.41], [-1.89, -2.67, 18.41], [-3.77, -2.67, 18.41], [-1.88, -3.95, 19.8], [-1.89, -1.27, 19.67], [-3.78, -2.69, 21.05], [-9.43, -5.34, 21.09], [-3.77, -5.32, 21.08], [-1.89, -1.46, 22.22], [-1.88, -4.08, 22.57], [-3.77, -5.4, 23.82], [-1.89, -2.53, 23.67], [-3.77, -2.81, 23.84], [-1.89, -1.04, 24.74], [-5.66, -6.35, 6.71], [-7.55, -5.4, 7.67], [-5.66, -7.85, 7.78], [-7.55, -8.15, 7.61], [-5.66, -9.4, 8.92], [-5.66, -6.78, 9.23], [-7.55, -8.03, 10.42], [-5.66, -5.33, 10.39], [-7.55, -5.32, 10.39], [-5.66, -6.61, 11.8], [-5.66, -9.3, 11.68], [-3.77, 0.0, 13.07], [-5.66, -8.01, 13.07], [-7.55, -8.01, 13.07], [-5.66, -9.34, 14.4], [-5.66, -6.67, 14.4], [-7.55, -8.01, 15.74], [-1.89, 0.0, 15.74], [-3.77, 0.0, 15.74], [-5.66, -6.67, 17.07], [-5.66, -9.34, 17.07], [-3.77, 0.0, 18.41], [-5.66, -8.01, 18.41], [-7.55, -8.01, 18.41], [-5.66, -9.29, 19.79], [-5.66, -6.61, 19.67], [-7.55, -8.03, 21.06], [-5.66, -10.68, 21.08], [-7.55, -10.66, 21.08], [-5.66, -6.8, 22.22], [-5.66, -9.42, 22.57], [-3.77, -0.06, 23.82], [-5.66, -7.86, 23.67], [-7.55, -8.14, 23.84], [-5.66, -6.38, 24.75], [-9.44, -6.35, 6.71], [-3.77, -5.4, 7.67], [-9.44, -7.85, 7.78], [-3.77, -8.15, 7.61], [-9.44, -9.4, 8.92], [-9.44, -6.78, 9.23], [-3.78, -8.03, 10.42], [-1.89, -5.33, 10.39], [-3.77, -5.32, 10.39], [-9.44, -6.61, 11.8], [-9.44, -9.3, 11.68], [0.0, 0.0, 13.07], [-9.44, -8.01, 13.07], [-3.77, -8.01, 13.07], [-9.44, -9.34, 14.4], [-9.44, -6.67, 14.4], [-3.77, -8.01, 15.74], [-5.66, 0.0, 15.74], [0.0, 0.0, 15.74], [-9.44, -6.67, 17.07], [-9.44, -9.34, 17.07], [0.0, 0.0, 18.41], [-9.44, -8.01, 18.41], [-3.77, -8.01, 18.41], [-9.44, -9.29, 19.79], [-9.44, -6.61, 19.67], [-3.78, -8.03, 21.05], [-9.44, -10.68, 21.08], [-3.77, -10.66, 21.08], [-9.44, -6.8, 22.22], [-9.44, -9.42, 22.57], [-7.55, -0.06, 23.83], [-9.44, -7.86, 23.67], [-3.77, -8.15, 23.85], [-9.43, -6.38, 24.75], [-9.89, -10.41, 38.09], [-9.89, -8.98, 38.09], [-9.87, -10.46, 34.57], [-8.61, -9.76, 34.57], [-9.91, -10.44, 31.08], [-9.91, -9.01, 31.07], [-9.95, -10.51, 27.63], [-8.69, -9.8, 27.63], [-3.6, -8.27, 38.09], [-3.6, -6.85, 38.09], [-3.58, -8.33, 34.57], [-9.87, -7.62, 34.57], [-3.61, -8.31, 31.08], [-3.62, -6.88, 31.08], [-3.66, -8.37, 27.64], [-9.96, -7.66, 27.66], [-4.86, -6.14, 38.09], [-4.86, -4.71, 38.09], [-4.84, -6.19, 34.57], [-3.58, -5.48, 34.57], [-4.87, -6.17, 31.08], [-4.87, -4.75, 31.08], [-4.91, -6.24, 27.65], [-3.65, -5.53, 27.64], [-6.12, -4.0, 38.09], [-6.12, -2.58, 38.09], [-6.09, -4.06, 34.57], [-4.84, -3.35, 34.57], [-6.13, -4.04, 31.08], [-6.14, -2.61, 31.08], [-6.17, -4.11, 27.62], [-4.91, -3.4, 27.62], [-7.37, -1.87, 38.09], [-7.37, -0.44, 38.09], [-7.35, -1.92, 34.57], [-6.09, -1.21, 34.57], [-7.39, -1.9, 31.08], [-7.4, -0.47, 31.08], [-7.43, -1.96, 27.63], [-6.17, -1.26, 27.64], [-7.37, -10.41, 38.09], [-7.37, -8.98, 38.09], [-7.35, -10.46, 34.57], [-6.09, -9.76, 34.57], [-7.39, -10.45, 31.07], [-7.39, -9.02, 31.07], [-7.43, -10.51, 27.62], [-6.18, -9.79, 27.63], [-8.63, -8.27, 38.09], [-8.63, -6.85, 38.09], [-8.61, -8.33, 34.57], [-7.35, -7.62, 34.57], [-8.65, -8.3, 31.07], [-8.65, -6.88, 31.09], [-8.7, -8.37, 27.63], [-7.44, -7.66, 27.64], [-2.34, -6.14, 38.09], [-2.34, -4.71, 38.09], [-2.32, -6.19, 34.57], [-8.61, -5.48, 34.57], [-2.36, -6.18, 31.08], [-2.36, -4.75, 31.08], [-2.4, -6.24, 27.66], [-8.69, -5.53, 27.64], [-3.6, -4.0, 38.09], [-3.6, -2.58, 38.09], [-3.58, -4.06, 34.57], [-2.32, -3.35, 34.57], [-3.62, -4.04, 31.08], [-3.62, -2.61, 31.08], [-3.65, -4.1, 27.62], [-2.39, -3.39, 27.62], [-4.86, -1.87, 38.09], [-4.86, -0.44, 38.09], [-4.84, -1.92, 34.57], [-3.58, -1.21, 34.57], [-4.88, -1.9, 31.08], [-4.88, -0.48, 31.08], [-4.91, -1.97, 27.63], [-3.66, -1.26, 27.63], [-4.86, -10.41, 38.09], [-4.86, -8.98, 38.09], [-4.84, -10.46, 34.57], [-3.58, -9.76, 34.57], [-4.88, -10.44, 31.08], [-4.88, -9.01, 31.07], [-4.92, -10.5, 27.63], [-3.66, -9.8, 27.63], [-6.12, -8.27, 38.09], [-6.12, -6.85, 38.09], [-6.09, -8.33, 34.57], [-4.84, -7.62, 34.57], [-6.14, -8.31, 31.07], [-6.13, -6.88, 31.08], [-6.18, -8.37, 27.64], [-4.92, -7.66, 27.65], [-7.37, -6.14, 38.09], [-7.37, -4.71, 38.09], [-7.35, -6.19, 34.57], [-6.09, -5.48, 34.57], [-7.39, -6.17, 31.08], [-7.39, -4.74, 31.08], [-7.44, -6.24, 27.64], [-6.17, -5.53, 27.64], [-8.63, -4.0, 38.09], [-1.08, -2.58, 38.09], [-8.61, -4.06, 34.57], [-7.35, -3.35, 34.57], [-8.65, -4.04, 31.08], [-1.1, -2.61, 31.08], [-8.69, -4.1, 27.62], [-7.43, -3.39, 27.62], [-2.34, -1.87, 38.09], [-2.34, -0.44, 38.09], [-2.32, -1.92, 34.57], [-1.06, -1.21, 34.57], [-2.36, -1.9, 31.08], [-2.36, -0.48, 31.08], [-2.4, -1.96, 27.63], [-1.14, -1.25, 27.64]], "relaxed_positions_A": [[-5.66, -1.01, 6.71], [-7.55, -0.06, 7.67], [-5.66, -2.51, 7.78], [-7.55, -2.81, 7.61], [-5.66, -4.06, 8.92], [-5.66, -1.44, 9.23], [-7.55, -2.69, 10.42], [-9.44, -10.67, 10.39], [-3.77, -10.66, 10.39], [-5.66, -1.27, 11.8], [-5.66, -3.96, 11.68], [-7.55, -5.34, 13.07], [-5.66, -2.67, 13.07], [-7.55, -2.67, 13.07], [-5.66, -4.0, 14.4], [-5.66, -1.33, 14.4], [-7.55, -2.67, 15.74], [-5.66, -5.34, 15.74], [-7.55, -5.34, 15.74], [-5.66, -1.33, 17.07], [-5.66, -4.0, 17.07], [-7.55, -5.34, 18.41], [-5.66, -2.67, 18.41], [-7.55, -2.67, 18.41], [-5.66, -3.95, 19.81], [-5.66, -1.26, 19.68], [-7.55, -2.7, 21.07], [-5.66, -5.34, 21.1], [-7.55, -5.31, 21.11], [-5.66, -1.46, 22.24], [-5.66, -4.07, 22.6], [-7.55, -5.37, 23.85], [-5.66, -2.51, 23.7], [-7.55, -2.81, 23.88], [-5.66, -1.03, 24.77], [-1.89, -1.01, 6.71], [-3.77, -0.06, 7.67], [-1.89, -2.51, 7.78], [-3.77, -2.81, 7.61], [-1.89, -4.06, 8.92], [-1.89, -1.44, 9.23], [-3.78, -2.69, 10.42], [-5.66, -10.67, 10.39], [-7.55, -10.66, 10.39], [-1.89, -1.27, 11.8], [-1.89, -3.96, 11.68], [-3.77, -5.34, 13.07], [-1.89, -2.67, 13.07], [-3.77, -2.67, 13.07], [-1.89, -4.0, 14.4], [-1.89, -1.33, 14.4], [-3.77, -2.67, 15.74], [-1.89, -5.34, 15.74], [-3.77, -5.34, 15.74], [-1.89, -1.33, 17.07], [-1.89, -4.0, 17.07], [-3.77, -5.34, 18.41], [-1.89, -2.67, 18.41], [-3.77, -2.67, 18.41], [-1.89, -3.95, 19.81], [-1.89, -1.26, 19.68], [-3.77, -2.69, 21.07], [-9.44, -5.34, 21.1], [-3.77, -5.31, 21.1], [-1.89, -1.46, 22.24], [-1.89, -4.07, 22.6], [-3.77, -5.37, 23.85], [-1.89, -2.51, 23.7], [-3.77, -2.81, 23.88], [-1.89, -1.03, 24.77], [-5.66, -6.35, 6.71], [-7.55, -5.4, 7.67], [-5.66, -7.85, 7.78], [-7.55, -8.15, 7.61], [-5.66, -9.4, 8.92], [-5.66, -6.78, 9.23], [-7.55, -8.03, 10.42], [-5.66, -5.33, 10.39], [-7.55, -5.32, 10.39], [-5.66, -6.61, 11.8], [-5.66, -9.3, 11.68], [-3.77, 0.0, 13.07], [-5.66, -8.01, 13.07], [-7.55, -8.01, 13.07], [-5.66, -9.34, 14.4], [-5.66, -6.67, 14.4], [-7.55, -8.01, 15.74], [-1.89, 0.0, 15.74], [-3.77, 0.0, 15.74], [-5.66, -6.67, 17.07], [-5.66, -9.34, 17.07], [-3.77, 0.0, 18.41], [-5.66, -8.01, 18.41], [-7.55, -8.01, 18.41], [-5.66, -9.28, 19.81], [-5.66, -6.6, 19.68], [-7.55, -8.03, 21.07], [-5.66, -10.68, 21.1], [-7.55, -10.65, 21.1], [-5.66, -6.8, 22.24], [-5.66, -9.41, 22.6], [-3.77, -0.03, 23.87], [-5.66, -7.85, 23.71], [-7.55, -8.15, 23.88], [-5.66, -6.36, 24.77], [-9.44, -6.35, 6.71], [-3.77, -5.4, 7.67], [-9.44, -7.85, 7.78], [-3.77, -8.15, 7.61], [-9.44, -9.4, 8.92], [-9.44, -6.78, 9.23], [-3.78, -8.03, 10.42], [-1.89, -5.33, 10.39], [-3.77, -5.32, 10.39], [-9.44, -6.61, 11.8], [-9.44, -9.3, 11.68], [0.0, 0.0, 13.07], [-9.44, -8.01, 13.07], [-3.77, -8.01, 13.07], [-9.44, -9.34, 14.4], [-9.44, -6.67, 14.4], [-3.77, -8.01, 15.74], [-5.66, 0.0, 15.74], [0.0, 0.0, 15.74], [-9.44, -6.67, 17.07], [-9.44, -9.34, 17.07], [0.0, 0.0, 18.41], [-9.44, -8.01, 18.41], [-3.77, -8.01, 18.41], [-9.44, -9.28, 19.81], [-9.44, -6.6, 19.68], [-3.77, -8.03, 21.07], [-9.44, -10.68, 21.1], [-3.77, -10.65, 21.11], [-9.44, -6.8, 22.24], [-9.44, -9.41, 22.6], [-7.55, -0.03, 23.84], [-9.44, -7.85, 23.7], [-3.78, -8.15, 23.88], [-9.44, -6.36, 24.77], [-9.91, -10.36, 37.88], [-9.91, -8.93, 37.88], [-9.89, -10.42, 34.35], [-8.63, -9.71, 34.35], [-9.93, -10.48, 30.98], [-9.93, -9.05, 30.99], [-9.92, -10.47, 27.61], [-8.66, -9.76, 27.58], [-3.62, -8.22, 37.88], [-3.62, -6.8, 37.88], [-3.6, -8.28, 34.35], [-9.89, -7.57, 34.35], [-3.64, -8.34, 30.99], [-3.64, -6.92, 30.99], [-3.62, -8.33, 27.6], [-9.92, -7.62, 27.61], [-4.88, -6.09, 37.88], [-4.88, -4.66, 37.88], [-4.86, -6.15, 34.35], [-3.6, -5.44, 34.35], [-4.89, -6.21, 30.99], [-4.9, -4.78, 30.99], [-4.88, -6.2, 27.62], [-3.62, -5.49, 27.62], [-6.14, -3.95, 37.88], [-6.14, -2.53, 37.88], [-6.12, -4.01, 34.35], [-4.86, -3.3, 34.35], [-6.15, -4.07, 30.99], [-6.16, -2.64, 30.99], [-6.14, -4.06, 27.61], [-4.88, -3.35, 27.6], [-7.4, -1.82, 37.88], [-7.4, -0.39, 37.88], [-7.38, -1.88, 34.35], [-6.12, -1.17, 34.35], [-7.42, -1.93, 30.98], [-7.41, -0.51, 30.98], [-7.4, -1.93, 27.61], [-6.14, -1.22, 27.62], [-7.4, -10.36, 37.88], [-7.4, -8.93, 37.88], [-7.38, -10.42, 34.35], [-6.12, -9.71, 34.35], [-7.41, -10.48, 30.98], [-7.41, -9.05, 30.98], [-7.4, -10.47, 27.58], [-6.14, -9.76, 27.58], [-8.65, -8.22, 37.88], [-8.65, -6.8, 37.88], [-8.63, -8.28, 34.35], [-7.38, -7.57, 34.35], [-8.67, -8.34, 30.98], [-8.67, -6.92, 30.99], [-8.66, -8.33, 27.59], [-7.4, -7.62, 27.6], [-2.36, -6.09, 37.88], [-2.36, -4.66, 37.88], [-2.34, -6.15, 34.35], [-8.63, -5.44, 34.35], [-2.38, -6.21, 30.98], [-2.38, -4.78, 30.99], [-2.37, -6.2, 27.63], [-8.66, -5.49, 27.62], [-3.62, -3.95, 37.88], [-3.62, -2.53, 37.88], [-3.6, -4.01, 34.35], [-2.34, -3.3, 34.35], [-3.64, -4.07, 30.99], [-3.64, -2.65, 30.98], [-3.62, -4.06, 27.6], [-2.36, -3.35, 27.6], [-4.88, -1.82, 37.88], [-4.88, -0.39, 37.88], [-4.86, -1.88, 34.35], [-3.6, -1.17, 34.35], [-4.9, -1.94, 30.98], [-4.9, -0.51, 30.98], [-4.88, -1.93, 27.61], [-3.62, -1.22, 27.6], [-4.88, -10.36, 37.88], [-4.88, -8.93, 37.88], [-4.86, -10.42, 34.35], [-3.6, -9.71, 34.35], [-4.9, -10.48, 30.98], [-4.9, -9.05, 30.98], [-4.88, -10.47, 27.6], [-3.62, -9.76, 27.6], [-6.14, -8.22, 37.88], [-6.14, -6.8, 37.88], [-6.12, -8.28, 34.35], [-4.86, -7.57, 34.35], [-6.15, -8.34, 30.98], [-6.15, -6.91, 30.99], [-6.14, -8.33, 27.59], [-4.88, -7.62, 27.61], [-7.4, -6.09, 37.88], [-7.4, -4.66, 37.88], [-7.38, -6.15, 34.35], [-6.12, -5.44, 34.35], [-7.41, -6.21, 30.98], [-7.41, -4.78, 30.99], [-7.4, -6.2, 27.62], [-6.14, -5.49, 27.62], [-8.65, -3.95, 37.88], [-1.1, -2.53, 37.88], [-8.63, -4.01, 34.35], [-7.38, -3.3, 34.35], [-8.67, -4.08, 30.98], [-1.12, -2.65, 30.99], [-8.65, -4.06, 27.61], [-7.4, -3.35, 27.61], [-2.36, -1.82, 37.88], [-2.36, -0.39, 37.88], [-2.34, -1.88, 34.35], [-1.08, -1.17, 34.35], [-2.38, -1.94, 30.98], [-2.38, -0.51, 30.98], [-2.37, -1.92, 27.6], [-1.11, -1.22, 27.62]], "largest_force_eV_per_A": 0.179}, "notes_on_the_results": {"warnings": ["LaAlO₃'s bare levels, and so the dipole, are those of its partly filled plane, and may be far from a real surface's. So may the line-up, where the crystals hardly bond.", "C has few states at its Fermi level, which its faces, strain or doping can therefore move, and it's calculated without spin–orbit coupling. On this k-mesh its slab shows a gap of 0.31 eV, within which that level is unsure, and the standard errors allow half of it."]}, "run_times": ["structure search with the learned potential PET-MAD and D3 (260 atoms): 1,101 s on 16 vCPUs (AMD EPYC).", "r²SCAN+rVV10 potentials and edges of a bulk crystal in our DFT code (5 atoms): 4 s on 16 vCPUs (AMD EPYC).", "HSE06 band edges of a bulk crystal in our DFT code (5 atoms): 5 s on 16 vCPUs (AMD EPYC).", "r²SCAN+rVV10 relaxation of a slab in our DFT code, 3 runs (120 to 260 atoms): 168 to 788 s each on 16 vCPUs (Intel Xeon).", "r²SCAN+rVV10 single point of a slab in our DFT code (260 atoms): 489 s on 60 vCPUs (Intel Xeon).", "r²SCAN+rVV10 single point of a slab in our DFT code, 2 runs (120 to 140 atoms): 115 to 403 s each on 16 vCPUs (Intel Xeon)."]}